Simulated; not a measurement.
{"series": "Selective deposition: each precursor on a layer of SiMe₃(NMe₂) [(dimethylamino)trimethylsilane] on bare Co(0001)", "what_changes": "the precursor", "about": "These values are gathered from the members' own records, and the series may have further members that aren't given here. A pair of members is compared in the methods that have both. The methods disagree on it if two put it in opposite orders, each by more than any stated margin, and it's otherwise too close to tell if one is within that margin. Signs are counted likewise. A percentage is null where the mean size is within the margin. Agreement between methods doesn't show that they're right.", "quantities": [{"quantity": "the whole precursor's adsorption energy on the full layer, in eV", "methods_and_checks": ["Plane-wave PAW DFT on slabs in the DFT code. Learned potentials proposed the structures, r²SCAN+rVV10 converged them, and any other method is a single point on those. Energies have no zero-point terms. Each member has the fastest of its searched reactions, by transition-state theory at 250 °C and 10 Pa, so the sort can change along the series. A product can fall back until its by-product leaves, or until a further step uses it up, which is assumed to take a second. An H atom that splits off an arriving molecule on a metal is assumed not to return. The layer is one packing in a small periodic cell, on an ideal slab, and a missing molecule repeats in every cell. A real layer has a range of gaps, and boundaries and dirt, and can spread aside to make room. A co-reactant can also change it, as by hydrolysing a silane's remaining ligands. So these numbers don't say whether a real film grows. No barrier in a layer has been checked against a measurement. Forty cases on layers were searched again, from another seed and with twice the effort. In r²SCAN+rVV10, 76 bound states moved by 0.06 eV on average (5% of the binding), and three were lower by 0.2 to 0.9 eV. 126 reactions' tops moved by 0.15 eV (13% of their mean distance from the gas's level): 12 were lower by 0.2 to 1.3 eV, and 14 higher by 0.2 to 1.0. So the fastest rate at 250 °C moved over a hundredfold on 17 of 75 faces. Both searches share their potentials and their rules for sites, and can miss the same path. These are calculated steps on ideal slabs, and no forecast of whether or where a film grows, even where the methods agree. A rule that we built on such steps called 22 of 50 published cases of selective deposition rightly (44%), where always saying “no selectivity” gets 25."], "members": [{"member": "CCTBA [dicobalt hexacarbonyl tert-butylacetylene]", "r²SCAN+rVV10": -2.57, "rev-vdW-DF2": -2.71, "optB88-vdW": -2.72}, {"member": "CoCp(CO)₂ [dicarbonyl(cyclopentadienyl)cobalt]", "r²SCAN+rVV10": -1.76, "rev-vdW-DF2": -1.57, "optB88-vdW": -1.62}, {"member": "CoCp₂ [bis(cyclopentadienyl)cobalt]", "r²SCAN+rVV10": -0.71, "rev-vdW-DF2": -0.64, "optB88-vdW": -0.88}, {"member": "Hf(NMe₂)₄ [tetrakis(dimethylamido)hafnium]", "r²SCAN+rVV10": -0.88, "rev-vdW-DF2": -0.72, "optB88-vdW": -1.1}, {"member": "HfCl₄ [hafnium tetrachloride]", "note": "It binds more strongly beyond a barrier to its entry.", "r²SCAN+rVV10": -0.63, "rev-vdW-DF2": -0.55, "optB88-vdW": -0.78}, {"member": "MoCl₅ [molybdenum pentachloride]", "r²SCAN+rVV10": -4.65, "rev-vdW-DF2": -3.99, "optB88-vdW": -4.08}, {"member": "MoO₂Cl₂ [dichlorodioxomolybdenum]", "r²SCAN+rVV10": -2.78, "rev-vdW-DF2": -2.37, "optB88-vdW": -2.49}, {"member": "Ru(EtCp)₂ [bis(ethylcyclopentadienyl)ruthenium]", "r²SCAN+rVV10": -0.89, "rev-vdW-DF2": -0.79, "optB88-vdW": -1.1}]}, {"quantity": "the energy of the fastest reaction's top on the full layer, from the reactants, in eV"}, {"quantity": "the whole precursor's adsorption energy on the layer with one molecule missing, in eV", "methods_and_checks": ["Plane-wave PAW DFT on slabs in the DFT code. Learned potentials proposed the structures, r²SCAN+rVV10 converged them, and any other method is a single point on those. Energies have no zero-point terms. Each member has the fastest of its searched reactions, by transition-state theory at 250 °C and 10 Pa, so the sort can change along the series. A product can fall back until its by-product leaves, or until a further step uses it up, which is assumed to take a second. An H atom that splits off an arriving molecule on a metal is assumed not to return. The layer is one packing in a small periodic cell, on an ideal slab, and a missing molecule repeats in every cell. A real layer has a range of gaps, and boundaries and dirt, and can spread aside to make room. A co-reactant can also change it, as by hydrolysing a silane's remaining ligands. So these numbers don't say whether a real film grows. No barrier in a layer has been checked against a measurement. Forty cases on layers were searched again, from another seed and with twice the effort. In r²SCAN+rVV10, 76 bound states moved by 0.06 eV on average (5% of the binding), and three were lower by 0.2 to 0.9 eV. 126 reactions' tops moved by 0.15 eV (13% of their mean distance from the gas's level): 12 were lower by 0.2 to 1.3 eV, and 14 higher by 0.2 to 1.0. So the fastest rate at 250 °C moved over a hundredfold on 17 of 75 faces. Both searches share their potentials and their rules for sites, and can miss the same path. These are calculated steps on ideal slabs, and no forecast of whether or where a film grows, even where the methods agree. A rule that we built on such steps called 22 of 50 published cases of selective deposition rightly (44%), where always saying “no selectivity” gets 25."], "members": [{"member": "CCTBA [dicobalt hexacarbonyl tert-butylacetylene]", "r²SCAN+rVV10": -4.58, "rev-vdW-DF2": -4.6, "optB88-vdW": -4.51}, {"member": "CoCp(CO)₂ [dicarbonyl(cyclopentadienyl)cobalt]", "r²SCAN+rVV10": -2.8, "rev-vdW-DF2": -2.72, "optB88-vdW": -2.72}, {"member": "CoCp₂ [bis(cyclopentadienyl)cobalt]", "r²SCAN+rVV10": -1.14, "rev-vdW-DF2": -1.14, "optB88-vdW": -1.36}, {"member": "Hf(NMe₂)₄ [tetrakis(dimethylamido)hafnium]", "r²SCAN+rVV10": -1.16, "rev-vdW-DF2": -1.02, "optB88-vdW": -1.37}, {"member": "HfCl₄ [hafnium tetrachloride]", "r²SCAN+rVV10": -2.53, "rev-vdW-DF2": -2.26, "optB88-vdW": -2.37}, {"member": "MoCl₅ [molybdenum pentachloride]", "r²SCAN+rVV10": -5.25, "rev-vdW-DF2": -4.61, "optB88-vdW": -4.67}, {"member": "MoO₂Cl₂ [dichlorodioxomolybdenum]", "r²SCAN+rVV10": -2.83, "rev-vdW-DF2": -2.48, "optB88-vdW": -2.57}, {"member": "Ru(EtCp)₂ [bis(ethylcyclopentadienyl)ruthenium]", "r²SCAN+rVV10": -1.28, "rev-vdW-DF2": -1.13, "optB88-vdW": -1.5}]}, {"quantity": "the energy of the fastest reaction's top on the layer with one molecule missing, from the reactants, in eV"}]}